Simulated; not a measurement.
{"formula": "KCaSbS4", "space_group": "P2_1/m", "property": "orbital make-up of the electronic states", "method": {"name": "r²SCAN+rVV10, with Löwdin's projections of the states", "program": "our DFT code", "known_error": "In our tests on 61 crystals, our DFT code and VASP agreed within 0.05 eV on a centre and 1 point on a share nine times in ten, but another choice of orbitals often changes a share by 10 to 60% of itself, and typically moves a centre by 0.1 eV, or by 0.3 for an early metal's d and 0.7 for a metal's p."}, "notes": ["Our DFT code projects the states on free atoms' orbitals, made orthogonal by Löwdin's method, and our own script averages over energy, so counts and shares are approximate.", "A shell's centre is the mean energy of the middle 80% of its filled states, over all its element's atoms, and its marks are the means around their 10% and 90% points. Its count includes its share of the bonds, so a formally empty shell has one too.", "Energies are from the valence-band top, and states are counted down to −17 eV. A shell may have gaps between its marks, so its centre is a mean and needn't be a level. Weight in a distant band can pull a mark far out, and the centre too.", "The shares of the highest filled and the lowest empty state are means over any states that are degenerate with them. Those within 0.3 eV can differ, since a flatter band nearby can outweigh that state.", "The rest of the states lies in shells that aren't named, such as most elements' outer s, or in no orbital, as between the atoms. Most metals' empty p shells aren't projected on, so their neighbours' counts and shares take in part of that weight.", "The empty d shell of Ca is projected on for the shares, and not for the counts.", "The d shell of Ca is wide enough to take in part of the neighbours' states, so its weight in the filled states can be too high.", "These states are calculated without spin–orbit coupling, which would split Sb 5p.", "The remaining notes are on the crystal's structure and ground state.", "The gap in r²SCAN+rVV10 is typically 20 to 30% too narrow, by our tests."], "structure": {"cell": {"a": 6.809, "b": 6.88, "c": 8.524, "beta": 107.07}, "sites": [["K", "2e", 0.2513, 0.25, 0.442], ["Ca", "2e", 0.273, 0.25, 0.9439], ["Sb", "2e", 0.7298, 0.25, 0.8215], ["S", "2e", 0.9421, 0.25, 0.09], ["S", "2e", 0.9312, 0.25, 0.6452], ["S", "4f", 0.5019, 0.4901, 0.2217]], "relaxed_in": "r²SCAN+rVV10", "starting_structure": "a guess, made by putting other elements into a known structure and scaling its cell"}, "values": {"filled_shells": {"K 3p": {"electrons_per_atom": 6.0, "centre_eV": -12.91, "lower_mark_eV": -13.0, "upper_mark_eV": -12.7}, "Sb 5s": {"electrons_per_atom": 1.3, "centre_eV": -10.63, "lower_mark_eV": -14.0, "upper_mark_eV": -7.3}, "Sb 5p": {"electrons_per_atom": 2.5, "centre_eV": null, "lower_mark_eV": null, "upper_mark_eV": -3.3}, "S 3p": {"electrons_per_atom": 4.9, "centre_eV": -1.7, "lower_mark_eV": -4.3, "upper_mark_eV": -0.5}}, "shares_within_0.3_eV_of_the_valence_band_top_percent": {"S 3p": 96, "Ca 3d": 1, "the rest": 2}, "shares_within_0.3_eV_of_the_conduction_band_bottom_percent": {"S 3p": 54, "Sb 5s": 30, "Ca 3d": 5, "Sb 5p": 1, "the rest": 10}, "shares_of_the_highest_filled_state_percent": {"S 3p": 98, "Ca 3d": 1, "the rest": 2}, "shares_of_the_lowest_empty_state_percent": {"S 3p": 53, "Sb 5s": 32, "Ca 3d": 6, "the rest": 9}}, "ground_state": {"method": "r²SCAN+rVV10", "program": "our DFT code", "energy_above_hull_meV_per_atom": 55, "magnetic_order": "none"}, "notes_on_the_results": {"notes": ["Part of Sb 5p lies far down, among the s bands, which pull its lower mark down to −12.0 eV, and can pull its centre too, which comes out at −5.98 eV, so neither is given as a value.", "The highest energy at which K 3p holds most of the states is −12.81 eV, and the next band begins 0.70 eV above that."]}, "run_times": {"this_property": ["Our DFT code, r²SCAN+rVV10 single point with density of states, 2 runs (14 atoms, 48 k-points, 504-point k-mesh for the density of states): 53 to 87 s each on 16 vCPUs (Intel Xeon).", "Of these, the runs added for the analysis of the shells (methods run: r²SCAN+rVV10) used 14 vCPU-minutes.", "Of these, the runs added for the analysis of the band edges (methods run: r²SCAN+rVV10) used 23 vCPU-minutes.", "A calculation may also rest on runs that weren't added for it."]}}